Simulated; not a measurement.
{"film": "amorphous In–Ga–Zn oxide (In:Ga:Zn = 2:1:1)", "defect": "a doubly ionised oxygen vacancy", "series": "Oxygen vacancies in whole cells of amorphous In–Ga–Zn oxides, from film to film", "method": "Plane-wave PAW DFT in our DFT code, at the one k-point (¼, ¼, ¼) and at the film's own fixed lattice. r²SCAN found the structures, with the middle of a smooth cutoff at 330 eV in the searches and then at 540 eV. HSE06, DD-PBE0 and HISS are single points at those structures, at 510 eV. DD-PBE0 has 1/ε∞ = 0.267 of exact exchange, by the film's calculated ε∞, and HISS is a double range-separated hybrid. An even number of electrons was relaxed without spin, and then tested for a lower magnetic state in r²SCAN, but not in the hybrids. \"HSE06, relaxed\" has each structure converged again in HSE06. The search alone was at the k-point (½, ½, ½). A site is named by the metals about its O in the perfect film. A vacancy's site is the O's place that is left over when all O are matched to those by the least movement. The vacancy was relaxed at every O, and again with each near O halfway into it. Further starts came from a learned potential, which relaxed nine hard shakes at every O, and annealed the 16 lowest sites for 16 ps at up to 900 K. The neutral vacancy was relaxed at every O and about the lowest ionised forms, with metals drawn together, but had no anneal of its own, which may raise the level. A neutral form counts only if it keeps its electrons, though one that gives them to the conduction band may lie lower. A minimum or a hop wasn't kept if its atoms that move over 0.5 Å (16 or more, for a neutral form) form a chain across the cell, and so join their own images. A glass can relax for good when it's disturbed. So at low or limiting minima the defect was undone and the film relaxed, and any gain of over 0.05 eV was added back there, and at each minimum that is nearer to that film than to the first. That test can miss a gain, so a low site may still owe some of its depth to one. It can also find a gain that a form hadn't taken, which puts that form too high. A vacancy's O was put back in its own place and in other holes, 24 of them for the lowest sites. Hops between those minima were then tried in rounds, the likeliest to carry the flow first, by nudged elastic bands, and each saddle was converged and relaxed down both sides. It gets the lesser of their gains, and lies no lower than either. A converged elastic band also joins its own ends, at its top, and a low one that failed to was run longer, with twice the images. A band can step over a narrow saddle or a gain, or pass through a minimum or a hop that spans the cell, and so may join its ends too low. A minimum's chain across the cell was counted from the first film. But once the search had ended, up to two refused minima of charge +2 were tested further, if they lay over 0.05 eV under the lowest and had no chain as counted from a film that had relaxed for good. Each was kept if it stayed that low after more tests for a gain, and also after allowing for its change against plain vacancies in a cell four times as large. A gain that those tests found was also added back at any kept minimum that is nearer to its film than to every earlier one. The long-range barrier is the top of the lowest way that was found from a site to its own periodic image, over the cell's lowest site, without the zero-point energy. The diffusivity D is that of one defect in equilibrium on the whole periodic network, as the mean of three axes. The search aims at the lowest way in any direction, so D is often that of one channel, which repeats from cell to cell. Rates are from harmonic transition-state theory with quantum modes and no thermal expansion, times Skodje and Truhlar's tunnelling factor for a parabolic barrier. A prefactor is one saddle's rate divided by exp(−barrier/kT), so it includes the zero-point energy, which the barrier leaves out. Every method's rate has r²SCAN's prefactor, in which any other mode within 15 cm⁻¹ of zero counts as 15. The modes are the whole cell's, at the search's settings. A site's share of the time includes its vibrations' free energy, and a rate from the lowest site counts only for that site's share. Only the sites and saddles that matter most were converged at 540 eV, and have their own hybrids and modes. The rest keep the search's energies, moved as those moved on average, though a hybrid can reorder them by a few tenths of an eV. A linear fit of ours, of the hybrids' energies to interatomic distances, then picked any further minima of charge +2 that a hybrid might put under the lowest, and up to three of those were converged too. One was passed over if it lay in another relaxed film, or if its own or a neighbour's undoing showed a gain in r²SCAN, or by that fit one of over half its depth in a hybrid. No value is the fit's. It also picked saddles to converge, where their assumed heights made a hybrid's way across seem too low or too high. A step's free energy is never taken as lower than that of either end. Where unconverged minima more than halved D in that way, the weightiest were converged too. A missed hop would make D too low, and a missed deeper site too high. A real film also has rarer and deeper sites than one cell, and other defects that trap, so fewer defects should move more slowly there. A formation energy has the Fermi level at the same method's conduction edge, with the atoms at rest, counts O from ½O₂ and H from ½H₂, and has Kumagai and Oba's correction for a charge's images, as the mean over the cell's converged structures at that charge. The level is the Fermi level at which the lowest forms that were found at the two charges tie, wherever they lie in the cell. It's counted from that edge, so one in the gap is negative. D is the vacancy's, as the net flow of O that it carries, and not a tracer's. D at the edge is for the Fermi level at the conduction edge, if the ionised vacancy freely becomes the cell's lowest neutral one, which is assumed not to move. That one's hops would raise it, and a lower neutral form would lower it. It leaves out the charge +1, and the change in vibrations between those two. In, Ga and Zn count as bonded to O within 2.65, 2.35 and 2.5 Å, and to H within 2.45, 2.2 and 2.25. A bond to O is broken or made if it passes that by 0.15 Å on both sides.", "film's_making": "The film is modelled by 8 cubic, periodic and stoichiometric cells of 171 atoms, with no surface and no hydrogen of their own. A learned potential cooled each from a melt, at 10 K/ps from 1,900 to 700 K, at no pressure. r²SCAN relaxed the cells to zero pressure, though a cube keeps a shear stress of about 1 GPa, and aged them: it put a vacancy (neutral, and +2) or a proton at each O, or a hydride beside each metal atom, relaxed, undid that and relaxed again, and kept any form that was over 0.04 eV lower with no O–O or metal–metal bond. A wider search can still find lower ones. A sputtered or ALD film isn't made so, and its structure may differ.", "known_errors": "An ionised vacancy's change fills much of so small a cell, so one cell's figures are rough. In six cells of different compositions, r²SCAN's search went on with more starts at every O, about 65% more hops and a longer anneal at 1,000 K. That found a lower way across in three, by 0.10 to 0.32 eV, and moved the barrier by 0.13 eV (root mean square; 9%) and D at 300 °C by 0.9 of a decade. In 12 cells the lowest site and the two weightiest saddles were converged again in a cell eight times as large, in r²SCAN at the lower cutoff and with no new search. The heights of 19 saddles moved by 0.27 eV (root mean square; 19% of the mean barrier), and by up to 0.8, while 5 didn't converge. None of those cells was of lowered density. A minimum that is nearer to several relaxed films than to the first takes the greatest of their gains, which may be too much. At the search's own sites every method takes r²SCAN's gain, which the lowest has in about a third of the cells. Some of a site's depth in a hybrid may be a gain of the film's that r²SCAN lacks. The remaining tests were of single hops in such films. At the full cutoff and with opposite finite differences, 12 hops' r²SCAN prefactors moved by 0.08 of a decade (root mean square; 20%), but the harmonic approximation itself wasn't tested. At the same structures, 31 r²SCAN barriers differed in VASP by 0.05 eV (root mean square; 6%). Against the RPA at the same structures, 36 barriers of defects with H were on average 12% lower in r²SCAN, and 7 to 8% in HSE06 and DD-PBE0, while HISS's scattered by 12%. For 24 of bare vacancies, the root mean square difference was 5% in HSE06 and DD-PBE0, 10% in r²SCAN and 14% in HISS.", "lab_check": "We found no measured barrier or rate that is known to be this defect's, so these values are unchecked. Models of films' anneals and transistors' drift that were built on like calculations have missed their tests against measurements.", "cell": {"name": "cell 4", "atoms": "In36 Ga18 Zn18 O99", "side_Å": 13.0, "film's_density_g/cm³": 6.1, "defects_per_cm³": "5e+20"}, "search": "734 relaxations and 630 tried hops gave 458 minima and 266 saddles that were kept. Of those, 9 sites and 15 tops were converged at 540 eV and kept, which in r²SCAN at 300 °C have 90% of the defect's time and 72% of the resistance. The main ones are given.", "lowest_sites": [{"site": "O 127 (In3)", "film's_change": {"furthest_move": "Ga by 1.50 Å", "move_over_0.5_Å": "2 Ga, 8 O, 6 In and 1 Zn", "bonds_broken": "5 In–O, 2 Ga–O and 1 Zn–O", "bonds_made": "8 In–O, 2 Ga–O and 1 Zn–O"}, "over_the_lowest_eV": {"r²SCAN": 0.0, "HSE06": 0.0, "DD-PBE0": 0.0, "HISS": 0.06, "HSE06, relaxed": 0.02}, "share_of_the_defect's_time_in_r²SCAN": {"100 °C": "9%", "400 °C": "6%"}, "notes": ["Here or in a minimum beside it the film itself has relaxed for good, for which 0.25 eV, from the search, was added to every method's energy."]}, {"site": "O 120 (In2Zn2)", "film's_change": {"furthest_move": "O by 1.18 Å", "move_over_0.5_Å": "5 O, 4 In, 1 Zn and 1 Ga", "bonds_broken": "5 In–O, 2 Ga–O and 1 Zn–O", "bonds_made": "7 In–O, 1 Ga–O and 1 Zn–O"}, "over_the_lowest_eV": {"r²SCAN": 0.01, "HSE06": 0.05, "DD-PBE0": 0.06, "HISS": 0.11, "HSE06, relaxed": 0.04}, "share_of_the_defect's_time_in_r²SCAN": {"100 °C": "45%", "400 °C": "29%"}}, {"site": "O 125 (In3)", "film's_change": {"furthest_move": "O by 1.48 Å", "move_over_0.5_Å": "10 O, 6 In, 2 Zn and 1 Ga", "bonds_broken": "9 In–O, 1 Ga–O and 1 Zn–O", "bonds_made": "10 In–O, 1 Ga–O and 1 Zn–O"}, "over_the_lowest_eV": {"r²SCAN": 0.06, "HSE06": 0.0, "DD-PBE0": 0.0, "HISS": 0.01}, "share_of_the_defect's_time_in_r²SCAN": {"100 °C": "3%", "400 °C": "5%"}, "notes": ["Converging it again in HSE06 moved an atom by 0.8 Å, to another structure, so that has no value.", "Here or in a minimum beside it the film itself has relaxed for good, for which 0.25 eV, from the search, was added to every method's energy."]}, {"site": "O 125 (In3)", "film's_change": {"furthest_move": "O by 1.47 Å", "move_over_0.5_Å": "9 O, 6 In, 1 Zn and 1 Ga", "bonds_broken": "8 In–O, 1 Ga–O and 1 Zn–O", "bonds_made": "10 In–O, 1 Ga–O and 1 Zn–O"}, "over_the_lowest_eV": {"r²SCAN": 0.07, "HSE06": 0.0, "DD-PBE0": 0.0, "HISS": 0.0, "HSE06, relaxed": 0.0}, "share_of_the_defect's_time_in_r²SCAN": {"100 °C": "7%", "400 °C": "11%"}, "notes": ["Here or in a minimum beside it the film itself has relaxed for good, for which 0.25 eV, from the search, was added to every method's energy."]}], "lowest_way_across_in_r²SCAN": {"steps": 19, "sites": "O 105 (In2GaZn), O 86 (In4), O 127 (In3), O 125 (In3), O 77 (In2Zn2), O 106 (In2Zn), O 77 (In2Zn2), O 142 (In2GaZn), O 131 (In3), O 83 (In2Ga), O 138 (In3Zn), O 105 (In2GaZn)"}, "limiting_steps": [{"step": "O moves into the vacancy", "top": "a saddle", "sites": ["In3Zn", "In2Zn2"], "O_moves_Å": 1.93, "film's_change": {"furthest_move": "O by 1.93 Å", "move_over_0.5_Å": "5 O and 2 In", "bonds_broken": "3 In–O and 1 Zn–O", "bonds_made": "6 In–O and 1 Ga–O"}, "moving_O's_metals": "Zn at 1.84 Å (4 O), In at 2.12 Å (5 O), In at 2.56 Å (5 O), In at 2.64 Å (5 O)", "atoms_within_3.5_Å_of_the_moving_O_xyz": "O 0.00 0.00 0.00; Zn 1.50 -0.45 -0.95; In -1.14 -1.60 0.79; O -2.18 1.05 0.17; In -0.96 1.54 1.80; In -1.34 1.54 -1.67; O 1.11 1.69 1.97; Zn 2.19 -0.13 1.97; O 2.69 -1.28 0.46; O 0.94 -1.77 -2.28; O -2.31 -1.92 -1.02; O 0.50 -2.88 1.25; O -0.06 3.19 -0.99; O -1.00 -1.31 2.91; In -1.04 -2.00 -2.64", "imaginary_wavenumber_cm⁻¹": 95, "over_the_lowest_site_eV": {"r²SCAN": 1.16, "HSE06": 1.17, "DD-PBE0": 1.19, "HISS": 1.27, "HSE06, relaxed": 1.18}, "prefactor_from_r²SCAN's_lowest_site_THz": {"100 °C": 80.0, "200 °C": 79.0, "300 °C": 79.0, "400 °C": 79.0}, "share_of_the_network's_resistance_in_r²SCAN": {"100 °C": "63%", "400 °C": "41%"}}, {"step": "the film rearranges about the defect", "top": "a saddle", "sites": ["In2GaZn", "In3Zn"], "O_moves_Å": 1.5, "film's_change": {"furthest_move": "O by 1.50 Å", "move_over_0.5_Å": "6 O", "bonds_broken": "1 In–O and 1 Zn–O", "bonds_made": "3 In–O"}, "moving_O's_metals": "In at 2.02 Å (5 O), In at 2.07 Å (5 O)", "atoms_within_3.5_Å_of_the_moving_O_xyz": "O 0.00 0.00 0.00; In -1.68 -0.93 -0.63; In 1.11 1.55 -0.81; O -2.11 -0.68 1.51; In -1.88 1.56 1.21; O 2.58 1.00 0.70; O -0.03 2.41 1.57; O -2.74 0.90 -0.84; O 1.43 0.35 -2.62; Zn 0.88 -2.72 1.14; Zn 3.25 -0.75 0.43; O -1.60 -0.78 -2.85; Ga 0.23 -0.80 -3.36; O 2.51 -2.42 0.02; In 1.82 1.73 2.42", "imaginary_wavenumber_cm⁻¹": 102, "over_the_lowest_site_eV": {"r²SCAN": 1.1, "HSE06": 0.95, "DD-PBE0": 0.93, "HISS": 0.79, "HSE06, relaxed": 0.97}, "prefactor_from_r²SCAN's_lowest_site_THz": {"100 °C": 4.3, "200 °C": 5.4, "300 °C": 6.0, "400 °C": 6.5}, "share_of_the_network's_resistance_in_r²SCAN": {"100 °C": "15%", "400 °C": "7%"}, "notes": ["Here or in a minimum beside it the film itself has relaxed for good, for which 0.09 eV, from the search, was added to every method's energy."]}, {"step": "O moves into the vacancy", "top": "a saddle", "sites": ["In3Zn", "In4"], "O_moves_Å": 1.74, "film's_change": {"furthest_move": "O by 1.74 Å", "move_over_0.5_Å": "7 O, 1 In and 1 Zn", "bonds_broken": "4 In–O and 2 Zn–O", "bonds_made": "2 In–O and 1 Zn–O"}, "moving_O's_metals": "In at 2.02 Å (4 O), In at 2.11 Å (5 O)", "atoms_within_3.5_Å_of_the_moving_O_xyz": "O 0.00 0.00 0.00; In -1.78 -0.87 -0.40; In 1.06 1.48 -1.06; O 2.52 0.78 0.47; In 1.51 1.29 2.16; Zn 0.95 -2.76 0.83; O -2.31 -1.32 1.57; O -2.87 0.59 -1.35; O 1.33 0.24 -2.93; O -0.29 2.36 2.35; Zn 3.29 -0.87 0.05", "imaginary_wavenumber_cm⁻¹": 61, "over_the_lowest_site_eV": {"r²SCAN": 1.24, "HSE06": 1.06, "DD-PBE0": 1.06, "HISS": 1.0, "HSE06, relaxed": 1.1}, "prefactor_from_r²SCAN's_lowest_site_THz": {"100 °C": 27.0, "200 °C": 32.0, "300 °C": 35.0, "400 °C": 37.0}, "share_of_the_network's_resistance_in_r²SCAN": {"100 °C": "2%", "400 °C": "5%"}}, {"step": "the film rearranges about the defect", "top": "a saddle", "sites": ["In2GaZn"], "O_moves_Å": 1.23, "film's_change": {"furthest_move": "O by 1.23 Å", "move_over_0.5_Å": "2 O and 1 In", "bonds_broken": "1 Ga–O", "bonds_made": "1 In–O"}, "moving_O's_metals": "In at 2.05 Å (5 O), In at 2.09 Å (5 O)", "atoms_within_3.5_Å_of_the_moving_O_xyz": "O 0.00 0.00 0.00; In -1.65 -0.87 -0.85; In 0.09 1.68 -1.24; Ga -1.60 1.63 1.31; O -1.10 0.49 -2.52; O -2.80 0.50 0.43; O -0.63 2.87 0.35; In 2.59 -1.79 -0.82; O -0.56 -1.98 2.51; O 2.04 1.82 -2.03; O 2.76 -1.66 1.26", "imaginary_wavenumber_cm⁻¹": 127, "over_the_lowest_site_eV": {"r²SCAN": 1.08, "HSE06": 0.94, "DD-PBE0": 0.95, "HISS": 0.89, "HSE06, relaxed": 0.95}, "prefactor_from_r²SCAN's_lowest_site_THz": {"100 °C": 160.0, "200 °C": 180.0, "300 °C": 190.0, "400 °C": 200.0}, "share_of_the_network's_resistance_in_r²SCAN": {"100 °C": "5%", "400 °C": "1%"}, "sets_the_barrier_in": ["r²SCAN"]}, {"step": "O moves into the vacancy", "top": "a shallow minimum, from which the path falls with no saddle", "sites": ["In3", "In2GaZn"], "O_moves_Å": 1.72, "film's_change": {"furthest_move": "O by 1.72 Å", "move_over_0.5_Å": "8 O, 2 Zn, 6 In and 1 Ga", "bonds_broken": "9 In–O, 4 Ga–O and 2 Zn–O", "bonds_made": "8 In–O and 4 Zn–O"}, "moving_O's_metals": "In at 2.02 Å (5 O), In at 2.08 Å (5 O), In at 2.19 Å (6 O)", "atoms_within_3.5_Å_of_the_moving_O_xyz": "O 0.00 0.00 0.00; In 1.27 0.98 -1.22; In -0.42 0.66 1.93; In -1.01 -1.42 -1.32; O 0.47 -0.48 -2.66; O -0.88 -2.68 0.54; O -2.45 0.41 1.46; O 1.53 1.44 2.13; O -0.19 -1.31 2.83; O 0.15 2.49 -2.12; O -2.97 -0.71 -1.38; In -2.26 -1.82 1.88", "over_the_lowest_site_eV": {"r²SCAN": 1.07, "HSE06": 1.1, "DD-PBE0": 1.12, "HISS": 1.26}, "share_of_the_network's_resistance_in_r²SCAN": {"100 °C": "2%", "400 °C": "3%"}, "sets_the_barrier_in": ["HSE06", "HSE06, relaxed"], "notes": ["Converging it again in HSE06 moved an atom by 1.1 Å, to another structure, so that has no value."]}, {"step": "O moves into the vacancy", "top": "a saddle", "sites": ["In2Zn2", "In2Zn"], "O_moves_Å": 1.88, "film's_change": {"furthest_move": "O by 1.88 Å", "move_over_0.5_Å": "5 O, 2 In and 1 Zn", "bonds_broken": "3 In–O and 3 Zn–O", "bonds_made": "2 In–O and 3 Zn–O"}, "moving_O's_metals": "Zn at 1.92 Å (4 O), Zn at 1.95 Å (5 O), In at 1.99 Å (5 O)", "atoms_within_3.5_Å_of_the_moving_O_xyz": "O 0.00 0.00 0.00; Zn 1.68 0.48 0.80; Zn 0.07 1.22 -1.52; In -1.30 -1.49 0.22; O 1.80 1.97 -0.57; O 0.72 -2.80 0.67; O -1.83 1.88 -1.54; O 2.98 -0.63 -0.10; O -0.59 2.70 1.34; O -3.21 -0.65 -0.07; In 2.26 -2.40 -0.83; O 1.92 1.30 2.48; O 0.94 -2.12 -2.52", "imaginary_wavenumber_cm⁻¹": 46, "over_the_lowest_site_eV": {"r²SCAN": 1.14, "HSE06": 1.11, "DD-PBE0": 1.11, "HISS": 1.18, "HSE06, relaxed": 1.12}, "prefactor_from_r²SCAN's_lowest_site_THz": {"100 °C": 460.0, "200 °C": 470.0, "300 °C": 480.0, "400 °C": 490.0}, "share_of_the_network's_resistance_in_r²SCAN": {"100 °C": "1%", "400 °C": "1%"}, "sets_the_barrier_in": ["DD-PBE0"]}, {"step": "the film rearranges about the defect", "top": "a saddle", "sites": ["In3"], "O_moves_Å": 1.53, "film's_change": {"furthest_move": "O by 1.53 Å", "move_over_0.5_Å": "1 O", "bonds_broken": "1 In–O, 1 Ga–O and 2 Zn–O", "bonds_made": "1 Zn–O"}, "moving_O's_metals": "In at 2.06 Å (5 O), In at 2.13 Å (5 O), Ga at 2.14 Å (5 O), Zn at 2.43 Å (5 O)", "atoms_within_3.5_Å_of_the_moving_O_xyz": "O 0.00 0.00 0.00; In 0.55 1.89 0.61; In -0.43 -0.76 -1.94; Ga 0.88 -1.92 0.29; O -1.07 -2.18 -0.10; Zn -2.06 -0.86 0.96; O 2.09 -1.25 1.63; O 1.25 -2.17 -1.60; Zn 2.42 1.00 -1.62; O 1.10 0.27 -2.87; O 0.63 1.66 2.67; O 2.59 1.95 -0.02; O 0.24 3.25 -1.02", "imaginary_wavenumber_cm⁻¹": 82, "over_the_lowest_site_eV": {"r²SCAN": 0.76, "HSE06": 0.91, "DD-PBE0": 0.93, "HSE06, relaxed": 0.89}, "prefactor_from_r²SCAN's_lowest_site_THz": {"100 °C": 260.0, "200 °C": 210.0, "300 °C": 180.0, "400 °C": 170.0}, "share_of_the_network's_resistance_in_r²SCAN": {"100 °C": "0%", "400 °C": "0%"}, "sets_the_barrier_in": ["HISS"], "notes": ["Here or in a minimum beside it the film itself has relaxed for good, for which 0.45 eV, from the search, was added to every method's energy."]}], "long-range_barrier_eV": {"r²SCAN": 1.1, "HSE06": 1.1, "DD-PBE0": 1.11, "HSE06, relaxed": 1.12}, "its_range_across_methods": {"eV": 0.1, "percent_of_their_mean": 9}, "that_barrier_plus_the_lowest_site's_formation_energy_eV": {"r²SCAN": 2.69, "HSE06": 2.88, "DD-PBE0": 3.64, "HSE06, relaxed": 2.99}, "plainly_relaxed_vacancies_over_the_lowest_site_in_r²SCAN_eV": {"least": 0.19, "median": 1.24}, "level_(+2/0)_between_the_lowest_forms,_from_the_conduction_edge_eV": {"r²SCAN": 0.57, "HSE06": 0.35, "DD-PBE0": -0.01, "HISS": 0.06, "HSE06, relaxed": 0.3}, "diffusivity": {"100 °C": {"log10_of_D_in_cm²/s": {"r²SCAN": -17.0, "HSE06": -16.3, "DD-PBE0": -16.3, "HISS": -17.2, "HSE06, relaxed": -16.7}, "range_in_decades": 0.9, "log10_of_D_at_the_edge": {"r²SCAN": -17.0, "HSE06": -16.3, "DD-PBE0": -16.5, "HISS": -17.2, "HSE06, relaxed": -16.7}}, "200 °C": {"log10_of_D_in_cm²/s": {"r²SCAN": -13.8, "HSE06": -13.3, "DD-PBE0": -13.3, "HISS": -13.9, "HSE06, relaxed": -13.5}, "range_in_decades": 0.7, "log10_of_D_at_the_edge": {"r²SCAN": -13.8, "HSE06": -13.3, "DD-PBE0": -13.4, "HISS": -13.9, "HSE06, relaxed": -13.5}}, "300 °C": {"log10_of_D_in_cm²/s": {"r²SCAN": -11.7, "HSE06": -11.3, "DD-PBE0": -11.4}, "range_in_decades": 0.5, "log10_of_D_at_the_edge": {"r²SCAN": -11.7, "HSE06": -11.3}}, "400 °C": {"log10_of_D_in_cm²/s": {"r²SCAN": -10.3, "HSE06": -9.9, "DD-PBE0": -10.0, "HISS": -10.4, "HSE06, relaxed": -10.1}, "range_in_decades": 0.4, "log10_of_D_at_the_edge": {"r²SCAN": -10.3, "HSE06": -9.9, "DD-PBE0": -10.1, "HISS": -10.4, "HSE06, relaxed": -10.1}}}, "Arrhenius_fit_of_D": {"activation_energy_eV": {"r²SCAN": 1.12, "HSE06": 1.06, "DD-PBE0": 1.05, "HSE06, relaxed": 1.09}, "log10_of_D0_in_cm²/s": {"r²SCAN": -1.9, "HSE06": -2.0, "DD-PBE0": -2.2, "HISS": -1.9, "HSE06, relaxed": -1.9}}, "notes": ["The defect was undone at 66 minima of charge +2, and gains of up to 0.77 eV were added back at 51 of all 458. Without that, r²SCAN's barrier in the search would be 1.46 eV and not 1.12.", "In the search's r²SCAN a refused minimum lay 0.13 eV (12% of the long-range barrier) under the lowest site, in a film that had relaxed for good, with the gain that was then known added back. It wasn't kept, as after further tests for a gain it lay 0.06 eV under, and then rose by 0.06 in a cell four times as large.", "In relaxed HSE06 the barrier rests on a top that has only its HSE06 single point, moved as the others' were.", "At 4 of the converged sites and tops the run in relaxed HSE06 failed or moved away, so the HSE06 single point stands in, plus the others' mean change on relaxing."], "run_times": ["rough r²SCAN relaxations of a search, in our DFT code, 64 runs (171 atoms): 25 to 804 s each on 8 vCPUs (AMD EPYC, Intel Xeon).", "rough r²SCAN searches for saddles, from guesses or nudged elastic bands, with their descents, in our DFT code, 208 runs (170 atoms): 19 to 132 s each on one H200.", "rough r²SCAN relaxations of a search, in our DFT code, 273 runs (171 atoms): 8 to 43 s each on one H200.", "rough r²SCAN relaxations of a search, in our DFT code, 2 runs (171 atoms): 10 to 21 s each on one H100.", "rough r²SCAN searches for saddles, from guesses or nudged elastic bands, with their descents, in our DFT code, 2 runs (170 atoms): 48 to 56 s each on one H100.", "rough r²SCAN nudged elastic bands with twice the images, and their saddles and descents, in our DFT code, 5 runs (170 atoms): 38 to 52 s each on one H200.", "rough r²SCAN relaxations of a search, in our DFT code, 24 runs (171 atoms): 187 to 1,369 s each on 4 vCPUs (AMD EPYC, Intel Xeon).", "rough r²SCAN relaxations in a cell four times as large, in our DFT code, 6 runs (683 to 684 atoms): 157 to 537 s each on 16 vCPUs (AMD EPYC).", "r²SCAN relaxation and single point, in our DFT code, 11 runs (170 atoms): 12 to 22 s each on one H200.", "single points in HSE06, DD-PBE0, HISS, with the search for lower states, in our DFT code, 20 runs (170 atoms): 38 to 62 s each on one H200.", "HSE06 relaxation and single point, in our DFT code, 11 runs (170 atoms): 20 to 35 s each on one H200.", "the whole cell's rough r²SCAN force constants, by finite differences, in our DFT code, 18 runs (170 atoms): 123 to 174 s each on one H200.", "r²SCAN saddle search and single point, in our DFT code, 9 runs (170 atoms): 14 to 20 s each on one H200.", "HSE06 saddle search and single point, in our DFT code, 9 runs (170 atoms): 28 to 34 s each on one H200.", "the molecule O₂ in each method, in our DFT code (2 atoms): 291 s on 8 vCPUs (AMD EPYC).", "r²SCAN saddle search and single point, in our DFT code, 4 runs (170 atoms): 244 to 670 s each on 8 vCPUs (AMD EPYC).", "single points in HSE06, DD-PBE0, HISS, with the search for lower states, in our DFT code, 4 runs (170 atoms): 42 to 65 s each on one H100.", "HSE06 saddle search and single point, in our DFT code, 3 runs (170 atoms): 32 to 34 s each on one H100.", "the whole cell's rough r²SCAN force constants, by finite differences, in our DFT code, 4 runs (170 atoms): 143 to 169 s each on one H100."]}